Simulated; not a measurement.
{"formula": "BaN", "space_group": "C2/m", "property": "magnetic ground state among collinear orders", "method": {"name": "r²SCAN+rVV10", "program": "our DFT code", "known_error": "On insulators without a U in our tests, it told rightly whether a magnet has a net moment or is an antiferromagnet in 124 of 135, missed measured ordered moments by 0.4 μB on average, and gave an order to 9 of 22 that really have none. Its competing phases and elements may have used one too. Put on one zero, their energies agreed within 0.13 meV per atom in nine of ten, but about one magnetic run in fifty ended in another state."}, "notes": ["The moments are spins alone, and a site's is that within a sphere whose radius is about 0.4 of its atom's shortest bond.", "A label such as N2 counts that element's sites, in the structure's order."], "caution": "Some of these results are doubtful; see the notes after them.", "structure": {"cell": {"a": 14.244, "b": 3.953, "c": 6.813, "beta": 91.01}, "sites": [["Ba", "4i", 0.1443, 0, 0.4104], ["Ba", "4i", 0.3577, 0, 0.0912], ["N", "4i", 0.238, 0, 0.7521], ["N", "4i", 0.4846, 0, 0.4151]], "relaxed_in": "r²SCAN+rVV10", "starting_structure": "a guess, made by putting other elements into another crystal's structure, and relaxing or resizing it with learned potentials"}, "values": {"magnetic_order": "antiferromagnetic", "kind_of_order_is_decided_in_this_method": true, "net_moment_μB_per_formula_unit": 0.0, "site_moments_μB": {"N2": [0.23, -0.23]}, "list_of_orders": [{"order": "the ground state's order (spins opposed in all of the N2–N2 pairs at 3.94 Å, all at 5.71 Å and half at 7.10 Å)", "energy_meV_per_magnetic_atom": -51}, {"order": "spins opposed in all of the N2–N2 pairs at 3.94 Å, none at 5.71 Å and half at 7.10 Å", "energy_meV_per_magnetic_atom": -51}, {"order": "parallel spins", "energy_meV_per_magnetic_atom": 0}, {"order": "spins opposed in none of the N2–N2 pairs at 3.94 Å, all at 5.71 Å and none at 7.10 Å", "energy_meV_per_magnetic_atom": 2.1}]}, "ground_state": {"method": "r²SCAN+rVV10", "program": "our DFT code", "energy_above_hull_meV_per_atom": 22}, "notes_on_the_results": {"notes": ["By their coarse meshes of k-points, the list's energies can be several meV off.", "Only estimates put some other structures of this formula higher, so one may still be lower. They rest partly on a stored DFT result in VASP's r²SCAN, shifted by a fit to the scale of our DFT code's r²SCAN+rVV10, and partly on a structure that a learned potential relaxed, and DFT didn't.", "Spins are parallel out to 1.23 Å, and opposed in all of the N2–N2 pairs at 3.95 Å and in all at 4.14 Å. The spins form alternating (1 1 −1) layers, 3.3 Å apart.", "This is the lowest state found from seven collinear starts. The list's distances and energies, per magnetic atom, are from rougher runs with fewer k-points, on the structure relaxed from parallel spins. With the two compared states relaxed and with the full k-points, this state lies 53 meV per magnetic atom below parallel spins. The list leaves out further states, from +2.3 up. In the list, the states at 0 and +2.1 are metals. The atoms that count as magnetic here are half of the N.", "Where a spin is spread over several atoms, as here, the gap in r²SCAN+rVV10 was typically about half of HSE06's in our tests."]}}